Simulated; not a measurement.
{"property": "ideal shear strength", "host": "Ti2AlC", "host_structure": "MAX-phase", "load": "shear on (1 0 -1 0) along [-1 2 -1 0]", "series": ["Ideal strengths of MAX-phase Ti2AlC", "The ideal strength of MAX-phase crystals in shear on (1 0 -1 0) along [-1 2 -1 0]"], "definition": "The crystal's (1 0 -1 0) planes, whose normal is z, are sheared evenly towards [-1 2 -1 0], which is x, with its atoms and the other five stresses relaxed. The ideal strength is the first peak of the true stress against the engineering strain, along a path that keeps the cell's periodicity and the symmetry that the load leaves. It is an upper bound for a crystal with no defects, and real ones usually fail far below it.", "method": "r²SCAN, PBEsol and RPBE each relaxed the crystal and followed its own path, in VASP 6.6.1 (a patched build), in a cell of 8 atoms with 1,024 k-points and Methfessel–Paxton smearing of 0.2 eV. All values are from plane waves to 600 eV and the PAW datasets Ti_sv_GW, Al and C_GW_new. Stresses were corrected for the basis's Pulay stress. An optimiser of ours relaxed whatever the load's symmetry leaves free, until what was left should change the stress by about 1% or 0.02 GPa, though a point, even the peak, can be some 6% high where the crystal is about to give way. The highest point was then nudged, within that symmetry, and relaxed again more tightly. A fall of under 2% or 0.12 GPa isn't counted as a peak. The peak is the highest calculated point, so its strain can be off by half a step, and its stress can be about 2% low. The runs had no spin, and at the highest stress a start from parallel moments found no lower state. r²SCAN's path was tested near its highest stress, and further back if it was unstable there. The test took the phonons by finite displacements (Phonopy), at the 3 wavevectors of a supercell of 24 atoms with 128 k-points, and long waves in every direction from the elastic constants under that stress. It misses instabilities at other wavevectors, and any that has healed by that strain. Wavevectors are in the conventional cell's reciprocal vectors. There is no spin–orbit coupling, zero-point motion or temperature.", "known_errors": "On the cases calculated so far, the main method missed its check against published measurements, most of them taken from abstracts or at second hand: a crystal's lowest limit in shear differed from the stress at an indenter's first pop-in by 38% (1.9 GPa) at the median of 22 crystals, and was the higher in 12, and the order was right in 83% of the pairs whose measurements differ by over 30%. In a sample of cases, a finer k-mesh with less smearing moved most peaks by under 1%, but several metals' by up to 7%. Where a curve pauses, the mesh can also decide whether that pause counts as the first peak, and so change the value severalfold. Single points in a second code, our DFT code, on the same structures gave most peak stresses within 2%, and all over 1 GPa within 6%. A metal's first slope is less certain than its peak. ", "peak_stress_GPa": {"r2SCAN": 19.8, "PBEsol": 18.6, "RPBE": 17.7}, "agreement": "The methods span 2.1 GPa, or 11% of their mean size.", "strain_at_the_peak_percent": {"r2SCAN": 21.0, "PBEsol": 20.0, "RPBE": 21.0}, "how_the_path_ends": {"r2SCAN, PBEsol and RPBE": "The stress passes through a smooth peak."}, "earlier_instability": "In r²SCAN no tested phonon or long wave is clearly unstable at a strain of 17.5%, where the stress is 96% of its highest.", "peak_stress_over_modulus_under_this_load_r2SCAN": 0.153, "unstrained_crystal": {"space_group": "P6_3/mmc (194)", "conventional_cell_to_which_the_indices_refer": {"r2SCAN": {"a_ang": 3.055, "c_ang": 13.712, "gamma": 120.0}, "PBEsol": {"a_ang": 3.038, "c_ang": 13.639, "gamma": 120.0}, "RPBE": {"a_ang": 3.085, "c_ang": 13.837, "gamma": 120.0}}, "modulus_under_this_load_from_the_elastic_constants_r2SCAN_GPa": 130, "the_same_from_a_parabola_through_the_path's_first_three_points_r2SCAN_GPa": 130, "structure_r2SCAN": {"cell_ang": [[-1.527, 0.0, 2.645], [3.055, 0.0, 0.0], [0.0, 13.712, 0.0]], "atoms_ang": ["Ti 1.527 8.001 0.882", "Ti 0.000 1.145 1.764", "Ti 0.000 5.711 1.764", "Ti 1.527 12.567 0.882", "Al 1.527 3.428 0.882", "Al 0.000 10.284 1.764", "C 0.000 0.000 0.000", "C 0.000 6.856 0.000"]}}, "path_r2SCAN": {"columns": ["strain_percent", "stress_GPa", "energy_meV_per_atom", "volume_change_percent", "strain_along_z_percent", "the_Al–Al_bond_that_stretches_most_ang"], "rows": ["0.0 | 0.0 | 0.0 | 0.0 | 0.0 | 3.055", "1.4 | 1.81 | 1.1 | 0.0 | 0.0 | 3.074", "3.5 | 4.5 | 6.8 | 0.0 | 0.1 | 3.104", "7.0 | 8.85 | 27.1 | 0.2 | 0.3 | 3.158", "10.5 | 12.9 | 60.0 | 0.3 | 0.7 | 3.216", "14.0 | 16.4 | 104.6 | 0.5 | 1.3 | 3.278", "17.5 | 19.0 | 158.6 | 0.7 | 1.9 | 3.344", "21.0 | 19.8 | 219.2 | 0.7 | 2.6 | 3.408", "22.8 | 19.2 | 250.0 | 0.4 | 3.0 | 3.439", "24.5 | 17.7 | 280.1 | 0.0 | 3.4 | 3.469"]}, "tests_of_stability_r2SCAN": {"columns": ["strain_percent", "lowest_phonon", "stiffness_of_the_softest_long_wave_GPa"], "rows": ["17.5 | 2.52 THz at Γ | 48.2"]}, "path_PBEsol_strain_percent_and_stress_GPa": "0.0 0.0; 1.4 1.76; 3.5 4.39; 7.0 8.64; 10.5 12.6; 14.0 16.0; 17.5 18.1; 20.0 18.6; 21.0 18.5; 22.8 18.1; 24.5 17.0", "path_RPBE_strain_percent_and_stress_GPa": "0.0 0.0; 1.4 1.62; 3.5 4.04; 7.0 7.95; 10.5 11.6; 14.0 14.7; 17.5 17.0; 21.0 17.7; 22.8 17.6; 24.5 16.6", "at_the_highest_stress_r2SCAN": {"space_group": "P2_1/m (11)", "stresses_xx_yy_zz_yz_xz_xy_GPa_tension_positive": [0.01, 0.01, 0.0, 0.0, 19.8, 0.0], "bonds_in_the_cell_with_their_lengths_unstrained_and_here_ang": ["2 Al–Al: 3.05 to 3.41", "4 Ti–C: 2.10 to 2.24", "4 Ti–C: 2.10 to 2.16", "4 Ti–Al: 2.88 to 2.94", "8 Ti–Al: 2.88 to 2.87", "2 Al–Al: 3.05 to 3.01", "4 Ti–C: 2.10 to 2.00", "2 Al–Al: 3.05 to 2.88"], "structure": {"cell_ang": [[-0.949, 0.0, 2.714], [3.009, 0.0, 0.0], [0.0, 13.657, 0.0]], "atoms_ang": ["Ti 1.669 7.986 0.937", "Ti 0.391 1.158 1.777", "Ti 0.391 5.670 1.777", "Ti 1.669 12.499 0.937", "Al 1.959 3.414 0.729", "Al 0.101 10.242 1.985", "C 0.000 0.000 0.000", "C 0.000 6.828 0.000"]}}, "run_times": ["r²SCAN relaxation of the crystal, in VASP (8 atoms): 988 s on 32 vCPUs (AMD EPYC).", "r²SCAN relaxations along the path, in VASP, 3 runs (8 atoms): 1,010 to 1,551 s each on 32 vCPUs (AMD EPYC, Intel Xeon).", "r²SCAN single point at the peak, and a trial of moments, in VASP (8 atoms): 790 s on 32 vCPUs (AMD EPYC).", "r²SCAN phonons and stiffness of the unstrained crystal, in VASP (32 atoms): 6,806 s on 32 vCPUs (AMD EPYC).", "r²SCAN phonons and stiffness of the strained crystal, in VASP (24 atoms): 12,707 s on 32 vCPUs (AMD EPYC).", "PBEsol relaxation of the crystal, in VASP (8 atoms): 136 s on 32 vCPUs (AMD EPYC).", "PBEsol relaxations along the path, in VASP, 2 runs (8 atoms): 1,015 to 1,271 s each on 32 vCPUs (AMD EPYC).", "RPBE relaxation of the crystal, in VASP (8 atoms): 148 s on 32 vCPUs (Intel Xeon).", "RPBE relaxations along the path, in VASP, 2 runs (8 atoms): 460 to 1,353 s each on 32 vCPUs (AMD EPYC)."]}